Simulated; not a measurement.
{"formula": "LaRhPdIn2", "space_group": "P4/nmm", "property": "Bader charges", "method": {"name": "r²SCAN, with Bader's analysis of the density", "program": "our DFT code", "known_error": "In our tests on over 100 crystals, our DFT code's and VASP's mean charges of an element differed by 0.01 e in the median, and by about 0.3 e at most, in perchlorates, where our DFT code's match a calculation with all the electrons."}, "notes": ["A Bader charge is not an oxidation state: in a salt it's usually smaller, and in an alloy it also counts how the atoms share the space.", "Our own script averages the atoms' charges, and gives any maximum of the density on a bond between two like atoms of a non-metal or metalloid to those atoms.", "Electrons between the atoms, as in an electride, count as an atom's unless the density has a maximum there."], "structure": {"origin_choice": 2, "cell": {"a": 4.594, "c": 10.641}, "sites": [["La", "2c", 0.25, 0.25, 0.2292], ["Pd", "2c", 0.25, 0.25, 0.6326], ["Rh", "2a", 0.75, 0.25, 0], ["In", "2b", 0.75, 0.25, 0.5], ["In", "2c", 0.25, 0.25, 0.8777]], "relaxed_in": "r²SCAN", "starting_structure": "a guess, made by putting other elements into a known structure and scaling its cell"}, "values": {"mean_charges_e": {"La": 1.61, "Rh": -0.91, "Pd": -1.1, "In": 0.2}, "mean_basin_volumes_Å3": {"La": 23.6, "Pd": 24.9, "Rh": 22.1, "In": 20.8}}, "ground_state": {"method": "r²SCAN", "program": "our DFT code", "energy_above_hull_meV_per_atom": 58, "magnetic_order": "none"}, "run_times": {"this_property": ["Our DFT code, r²SCAN single point with Bader charges (10 atoms, 384 k-points): 28 s on 4 vCPUs (AMD EPYC)."]}}